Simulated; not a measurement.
{"formula": "Fr2NaIrF6", "space_group": "Fm-3m", "property": "electric field gradients and quadrupole couplings", "method": {"name": "r²SCAN", "program": "dft", "known_error": "In our tests on 74 crystals, 83 quadrupole couplings of various elements lay typically 10% from the measured ones, and within 25% four times in five, though small ones can be far off."}, "notes": ["The gradients are for atoms at rest. Vzz is the tensor's principal value of largest size.", "Spin–orbit coupling is left out, which can move the gradients at and beside Ir. In our tests it moved some heavy elements' by next to nothing, and Bi's in Bi₂Se₃ by over half.", "The remaining notes are on the crystal's structure and ground state.", "Nearly all the compounds of Fr from which the hull is built are copies of like elements' compounds, so a missing competing phase is likelier than usual.", "In our tests on compounds of Rh, Ir, Pd, Pt or Au with oxygen or a halogen, the gap in r²SCAN was typically 30 to 50% narrower than HSE06's, which may itself be too wide.", "With spin–orbit coupling a gap in r²SCAN is usually too narrow, so it needn't be nearer the real one than the gap without."], "structure": {"cell": {"a": 8.887}, "sites": [["Fr", "8c", 0.25, 0.25, 0.25], ["Na", "4a", 0, 0, 0], ["Ir", "4b", 0.5, 0.5, 0.5], ["F", "24e", 0.271, 0, 0]], "relaxed_in": "r²SCAN", "starting_structure": "a guess, made by putting other elements into another crystal's structure, with its cell estimated from like compounds, by learned potentials and a fit to DFT's volumes"}, "values": {"sites": {"Fr": {"Vzz_1e21_V_per_m2": 0.0}, "Na": {"Vzz_1e21_V_per_m2": 0.0}, "Ir": {"Vzz_1e21_V_per_m2": 0.0}, "F": {"Vzz_1e21_V_per_m2": 15.8, "asymmetry": 0.0, "Vzz_axis": "along ⟨100⟩ (towards a neighbouring Ir)"}}}, "ground_state": {"method": "r²SCAN", "program": "dft", "energy_above_hull_meV_per_atom": 2, "magnetic_order": "none"}, "notes_on_the_results": {"notes": ["Among the atoms of F, Vzz lies along 3 different directions.", "By Löwdin's projections, F's p orbital along the axis of Vzz holds 1.75 electrons, and the two across it 1.97 each on average. These counts move charge from anions to cations, so they compare only between sites with like neighbours, and to about 0.03 electron. In our tests such counts followed large changes of a gradient, but not always those of about 10%."]}, "run_times": {"this_property": ["r²SCAN single point with electric field gradients (10 atoms, 6×6×6 k-mesh): 12 s on 4 vCPUs (Intel Xeon).", "r²SCAN single point (10 atoms, 6×6×6 k-mesh): 12 s on 4 vCPUs (Intel Xeon).", "Together these used 96 vCPU-seconds."]}}